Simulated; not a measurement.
{"property": "nucleation of a metal on a surface: a small cluster, flat against heaped", "metal": "Al", "atoms": 5, "substrate": "bare θ-TaN(0001), ending in Ta", "series": ["Al clusters on bare θ-TaN(0001), ending in Ta, by the number of atoms", "Clusters of 5 atoms on bare θ-TaN(0001), ending in Ta, by the metal", "Clusters of 5 Al atoms, by the substrate"], "slab": "The slab was cut from the bulk crystal, with 7 atomic layers, and Ta outermost on both sides. The lowest 3 are held at the bulk's places. Its cell has 84 atoms. θ-TaN has the structure of WC, and isn't the usual hexagonal phase, ε. Barrier films are mostly cubic or amorphous.", "method": "Plane-wave PAW DFT, with a dipole correction, a 3×3 k-mesh and 0.15 eV of Gaussian smearing, from which the energies are extrapolated to none. PBEsol (cutoff 510 eV) chose the structures. r²SCAN+rVV10 (510 eV) and RPBE (510 eV) relaxed those again wherever they give a value, with no wider search. All are on r²SCAN+rVV10's lattice. In the DFT code each final energy had a search for lower electronic states with collinear spins, which doesn't try every magnetic order. There is no spin–orbit, zero-point or thermal term, and no vibrations were calculated. The free atom is in each method's lowest state, which needn't be the real atom's.", "search": "The learned potentials PET-MAD-S v1.6.0 and PET-OMat-S v1.0.0 (with D3) and a third one relaxed 470 random, grown and altered starts, and any that split or came within 4.3 Å of its periodic image was dropped. PBEsol at 450 eV on a 2×2 k-mesh shifted off Γ began to relax 14 of their low structures, and went on with 3, of which 2 had the full settings. A potential also chose some of the relaxations' steps, but every structure here ends on DFT's own forces (at most 0.06 eV/Å, or 0.08 in the other relaxed methods).", "definitions": "A cluster is heaped if an atom sits on top of others, or stands over 1.2 Å above one and clearly further from the slab, so an upright one counts. Any other is called flat, and can be tilted, puckered or even three-dimensional. Either may be a saddle. One under which a bond of the slab has parted counts apart, as reacted. Reactions, alloying and defects weren't searched for. But for their difference, the energies are of the lower of flat and heaped, and a positive binding is a gain.", "known_errors": "This method missed our own marks against measurements. In r²SCAN+rVV10, dimers' binding on metals had a median error of 47% (0.09 eV; always guessing the measured median gives 34%), too strong in 6 of 14, with the right sign in 10 of 11 changes over 0.1 eV. Lone atoms' binding, nearly all on metals, had a median error of 26% (0.53 eV; always guessing the measured median gives 15%), too strong in 21 of 26, with the right sign in 48 of 62 changes over 0.1 eV. Whether the flat cluster of six is the lower gave the observed wetting in 50 of 59 pairs, and wrongly said 'wets' in 9 and 'does not wet' in 0, while guessing that metals alone are wetted gets 50. No nitride, silica or passivated face was among these. A search of twice the effort from another seed, on 25 random pairs of this sort, ended over 0.1 eV lower for 8 of 129 structures and as much higher for 1 (by at most 1.2 eV, or 11% of that one's binding against free atoms). It found 6 forms that the first hadn't, and missed 3. With a denser mesh (and a metal one layer thicker) or a wider sheet, the binding per atom of 12 clusters of four against free atoms moved by at most 0.09 eV (2%). Heaped less flat moved by at most 0.11 eV (10% of its mean size), but for one case whose new search missed the lowest heap, by 2.0 eV.", "doubts": ["Some of these results are doubtful; see the notes after them."], "energies_eV": {"binding per atom, against lone adatoms": {"PBEsol": 0.54, "r²SCAN+rVV10": 0.45, "RPBE": 0.46}, "binding of the last atom, against a lone adatom": {"PBEsol": 1.09, "r²SCAN+rVV10": 0.97, "RPBE": 0.96}, "energy per atom over the bulk metal": {"PBEsol": -0.81, "r²SCAN+rVV10": -0.89, "RPBE": -0.76}, "binding per atom, against free atoms": {"PBEsol": 4.62, "r²SCAN+rVV10": 4.63, "RPBE": 3.91}, "binding against two clusters, of 3 and 2 atoms": {"PBEsol": 1.18, "r²SCAN+rVV10": 1.18, "RPBE": 1.03}}, "agreement_on_the_sign": {"binding per atom, against lone adatoms": "all 3 methods agree"}, "forms_not_found": {"heaped": "Of the heaped structures that PBEsol followed, 4 became flat."}, "structures_in_PBEsol": {"surface_cell_ang": [[10.15, 0.0], [-5.07, 8.79]], "flat": {"shape": "planar", "raised_atoms": 0, "distances_between_neighbours_ang": [2.63, 2.63, 2.73, 2.73, 2.78, 2.83, 2.84], "each_atom's_nearest_in_the_slab_ang": ["Ta 2.69, Ta 2.77, Ta 2.88", "Ta 2.75, Ta 2.75, Ta 2.95", "Ta 2.75, Ta 2.75, Ta 2.95", "Ta 2.76, Ta 2.76, Ta 2.94", "Ta 2.69, Ta 2.77, Ta 2.88"], "heights_over_the_clean_slab's_highest_atom_but_H_ang": [2.19, 2.21, 2.21, 2.24, 2.19], "largest_move_of_a_slab_atom_but_H_ang": 0.08, "bader_charge_e": 0.11, "atoms'_Hirshfeld_moments_muB": [0.0, 0.0, 0.0, 0.0, 0.0], "moment_of_the_cell_muB": 0.0, "work_function_eV": 4.27, "binding_within_the_cluster_lifted_off_and_frozen_eV": 9.37, "binding_of_that_frozen_cluster_to_the_slab_eV": 13.73, "distance_to_its_periodic_image_ang": 5.5, "atoms_from_its_middle_ang": ["Al -1.93 2.11 -0.02", "Al -1.90 -0.52 0.00", "Al 0.50 -1.91 0.00", "Al 0.53 0.93 0.03", "Al 2.79 -0.61 -0.02"], "nearest_slab_atoms_ang": ["Ta -0.37 2.27 -2.21", "Ta 2.15 0.81 -2.21", "Ta -0.38 -0.65 -2.28", "Ta 2.15 -2.20 -2.19", "Ta -2.98 0.76 -2.19", "Ta -2.97 3.69 -2.19", "Ta 4.68 -0.72 -2.19", "Ta -0.41 -3.64 -2.21", "Ta -2.95 -2.18 -2.21"]}}, "lone_adatom": {"binding_against_the_free_atom_eV": {"PBEsol": 4.08, "r²SCAN+rVV10": 4.18, "RPBE": 3.45}, "in_PBEsol": {"each_atom's_nearest_in_the_slab_ang": ["Ta 2.69, Ta 2.69, Ta 2.69"], "heights_over_the_clean_slab's_highest_atom_but_H_ang": [2.05], "largest_move_of_a_slab_atom_but_H_ang": 0.05, "bader_charge_e": 0.05, "atoms'_Hirshfeld_moments_muB": [0.0], "moment_of_the_cell_muB": 0.0, "work_function_eV": 4.64}}, "free_atom's_unpaired_electrons": {"PBEsol": 1.0, "r²SCAN+rVV10": 1.0, "RPBE": 1.0}, "bulk_metal_cohesive_energy_eV": {"PBEsol": 3.81, "r²SCAN+rVV10": 3.74, "RPBE": 3.16}, "clean_slab_in_PBEsol": {"work_function_eV": 5.13}, "other_runs": "Those of the lone adatom, the clean slab and the other references are in this pair's record of two atoms, and each smaller cluster's in its own.", "notes_on_the_results": {"doubts": ["With 4 and 5 Al a learned potential gave a lower structure that came too near its periodic image, such as an endless chain, so a larger cell may hold a lower and longer shape.", "The program questioned the state or energy of the clean slab in r²SCAN+rVV10 (lower_energy_magnetic_state, unconfirmed_state).", "The clean slab is magnetic in r²SCAN+rVV10, which may be an artefact, and the energies there include whatever of that magnetism the metal quenches."]}, "run_times": ["relaxations with a learned potential, and not DFT, 5 runs (89 atoms): 1 to 25 s each on one shared H100.", "search for a cluster's structures on the learned potential PET-MAD-S v1.6.0 (89 atoms): 834 s on 8 vCPUs (AMD EPYC).", "search for a cluster's structures on the learned potential PET-OMat-S v1.0.0 (89 atoms): 718 s on 8 vCPUs (AMD EPYC).", "PBEsol points of a first look at a cluster, in the DFT code, 5 runs (89 atoms): 73 to 82 s each on 8 vCPUs (AMD EPYC, Intel Xeon).", "PBEsol points of a first look at a cluster (first steps chosen on PET-MAD-S v1.6.0, corrected to them), in the DFT code, 4 runs (89 atoms): 80 to 183 s each on 8 vCPUs (AMD EPYC, Intel Xeon).", "PBEsol points of a first look at a cluster (first steps chosen on PET-OMat-S v1.0.0, corrected to them), in the DFT code, 5 runs (89 atoms): 87 to 172 s each on 8 vCPUs (AMD EPYC, Intel Xeon).", "PBEsol points that relax a cluster (first steps chosen on PET-OMat-S v1.0.0, corrected to them), in the DFT code, 2 runs (89 atoms): 131 to 318 s each on 8 vCPUs (AMD EPYC, Intel Xeon).", "PBEsol points that relax a cluster, with the search for lower states (first steps chosen on PET-OMat-S v1.0.0, corrected to them), in the DFT code (89 atoms): 701 s on 16 vCPUs (AMD EPYC).", "PBEsol points that relax a cluster, with the search for lower states, in the DFT code, 2 runs (89 atoms): 829 to 1,473 s each on 16 vCPUs (AMD EPYC, Intel Xeon 6975P-C).", "r²SCAN+rVV10 points that relax a cluster, with the search for lower states (first steps chosen on PET-OMat-S v1.0.0, corrected to them), in the DFT code (89 atoms): 5,079 s on 16 vCPUs (Intel Xeon).", "RPBE points that relax a cluster, with the search for lower states (first steps chosen on PET-OMat-S v1.0.0, corrected to them), in the DFT code (89 atoms): 627 s on 16 vCPUs (AMD EPYC).", "PBEsol single points of a cluster lifted off its slab, with the search for lower states, in the DFT code (5 atoms): 16 s on 8 vCPUs (AMD EPYC)."]}